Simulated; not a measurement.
{"series": "Pairs of Y on a site of Al with a defect between the sites in wurtzite AlN, at the charge +1", "what_changes": "the partner", "about": "These values are gathered from the members' own records, and the series may have further members that aren't given here. A pair of members is compared in the methods that have both. The methods disagree on it if two put it in opposite orders, each by more than any stated margin, and it's otherwise too close to tell if one is within that margin. Signs are counted likewise. A percentage is null where the mean size is within the margin. Agreement between methods doesn't show that they're right.", "quantities": [{"quantity": "the relaxation volume with the Fermi level tied to the conduction band's edge, in Å³", "methods_and_checks": ["Plane-wave PAW DFT, from supercells' stresses, with each method on its own lattice. Against measurements, and as a share of their mean size, HSE06 missed the volumes of 12 dopants in Si, Ge, GaAs and diamond by 20% on average, the pressure shifts of 16 levels in Si, Ge, GaAs and InP by 19%, and the traceless dipoles of 6 defects in Si and diamond by 26%, with every clear sign right. Most of those levels' shifts are largely the band's own. No other host was checked, and so no oxide or nitride."], "members": [{"member": "an interstitial H", "HSE06": 21.0, "DD-r²SCAN": 21.1, "r²SCAN": 21.2}, {"member": "an interstitial N", "HSE06": 31.3, "DD-r²SCAN": 31.3, "r²SCAN": 31.4}], "agreement": {"margin": 0.7, "all methods": {"on_each_member's_sign": {"agree": 2, "disagree": 0}, "on_each_pair's_order": {"agree": 1, "disagree": 0}}, "DD-r²SCAN against HSE06": {"on_each_member's_sign": {"agree": 2, "disagree": 0}, "on_each_pair's_order": {"agree": 1, "disagree": 0}, "mean_difference": 0.05, "mean_absolute_difference_as_percent_of_the_mean_size": 0.2, "mean_absolute_difference_in_changes_between_members_as_percent_of_their_mean_size": 1.0}, "r²SCAN against HSE06": {"on_each_member's_sign": {"agree": 2, "disagree": 0}, "on_each_pair's_order": {"agree": 1, "disagree": 0}, "mean_difference": 0.15, "mean_absolute_difference_as_percent_of_the_mean_size": 0.6, "mean_absolute_difference_in_changes_between_members_as_percent_of_their_mean_size": 1.0}}}]}